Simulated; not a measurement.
{"material": "Fd-3m YPt₂(110) on P3₁21 Te(10-10)", "family": "metals on semiconductors and insulators", "design": {"substrate": "Te", "film": "YPt2", "fit": 1}, "method": "One abrupt interface between two stoichiometric slabs in vacuum, at 0 K, with the film strained to the substrate. Indices are on the axes of each space group's standard setting. Each crystal was relaxed beforehand in r²SCAN+rVV10 in VASP. The learned potential PET-MAD ranked its faces and endings, and with D3 chose the arrangement, and but for magnetic metals and some other magnets set the film's thinning and inner displacements and each slab's far face, which DFT holds as they are. r²SCAN+rVV10 in our DFT code (PAW, 480 eV, dipole correction) relaxed up to 6 Å on each side of the interface, and the same atoms of each slab alone, for up to three pairs of endings. The values are those of the pair with the highest work of separation less the cost of its two cuts, which is the potential's less what the bare slabs gain in DFT. Band edges are those of the unstrained bulk crystals in HSE06, plus any spin–orbit shift from r²SCAN in VASP, lined up by the atoms' potentials in each slab's middle, and followed to the interface along any field there.", "check_against_measurements": {"summary": "The barriers were compared with published measurements on 249 pairs, whatever face was measured and with a pair's two barriers related by its measured gap, and were 0.45 eV off for electrons and 0.53 for holes (root mean square), with the largest misses on wide gaps. Their differences between two substrates under one metal beat predicting none, though for electrons only narrowly without the gaps of over 5 eV, but those between two metals on one substrate didn't: they were 0.44 eV off against 0.38, though 70% of those measured at 0.2 eV or more had the right sign. The works were compared with those of 62 pairs, mostly from liquid drops on ceramics or glass and then raised by 28% (the median by which the solid metals' calculated surface energies exceed their liquids' measured surface tensions), and were 0.76 J/m² too high on average, most of all on nitrides, SiC and diamond, and their differences were worse than predicting none (1.04 against 0.54 J/m²). The dipole is unchecked. Where two metals' barriers were calculated to differ by 0.65 eV or more, the measured difference was typically a third of that, so a ranking of metals is the calculation's, and may not hold in real contacts. The 25 electron barriers that were calculated at 0.6 eV or less, with 1.5 eV or more for holes, were 0.5 eV too low on average. About a fifth of the library was added after this comparison: most of its magnets, ordered alloys and semimetals, every crystal of over 24 atoms, and those with Pr, Nd or a noble gas. Eleven electron barriers with those metals, seven of them Cr's, were then 0.77 eV off, or 0.43 without Cr on BN, which was 2.2 eV too low. Three more were stopped unfinished.", "properties": {"electron barrier": {"bar": "missed, with an error in a change of substrate of 0.63 eV, against a bar of 0.40 and 1.31 for predicting no change", "least_change_taken_as_resolved": "0.65 eV"}, "hole barrier": {"bar": "missed, with an error in a change of substrate of 0.80 eV, against a bar of 0.40 and 1.71 for predicting no change", "least_change_taken_as_resolved": "0.8 eV"}}, "failed": {"a barrier's change between two metals on one substrate": "an error of 0.44 eV, against a bar of 0.40 and 0.38 for predicting no change", "work of separation": "an error in a change of 1.04 J/m², against a bar of 0.45 and 0.54 for predicting no change"}}, "known_limit": "Against measurements of liquid metals on crystals with a gap, this method's works of separation did worse than predicting no change. They are those of ideal, clean faces, and can be many times the measured ones, above all on diamond, SiC and nitrides.", "warnings": ["Nothing tests how far the two crystals would react in time, or whether this interface could be grown. Other faces, endings or oxygen contents can give very different values."], "caution": "Some of these results are doubtful; see the notes after them.", "substrate": {"formula": "Te", "space_group": "P3_121", "lattice_lengths_A": [4.467, 4.467, 5.95], "face": "(10-10)", "cells_in_the_ending": 1, "outer_planes_before_relaxing": "Te, Te at 1.0 Å, Te at 2.1 Å", "hse06_gap_eV": 0.41, "r2scan_rvv10_gap_without_spin_orbit_coupling_eV": 0.34, "spin_orbit_coupling_included": true, "bare_ionisation_energy_eV": 4.7, "bare_electron_affinity_eV": 4.29}, "film": {"formula": "YPt2", "space_group": "Fd-3m", "lattice_lengths_A": [7.633, 7.633, 7.633], "face": "(110)", "cells_in_the_ending": 1, "outer_planes_before_relaxing": "Y₂Pt₂, Pt₂ at 1.3 Å, Y₂Pt₂ at 2.7 Å", "on_the_relaxed_bare_face": "each element's outermost atom lies at a depth of 0.0 Å for Y and 0.2 Å for Pt", "note": "The lattice lengths are the unstrained crystal's, and the bare levels the strained film's.", "bare_work_function_eV": 3.29}, "fit": "2 cells of YPt₂(110) on 3 of Te(10-10), with [001] along [1-21-3], in 79.7 Å² and 114 atoms; the film is strained by +1.4% and −4.5% in the plane and +1.9% along its normal", "values": {"electron_barrier_eV": 0.57, "hole_barrier_eV": -0.16, "work_of_separation_J_per_m2": 1.99, "shortest_distance_across_A": 2.63, "interface_dipole_eV": -1.58}, "standard_errors": {"electron_barrier_eV": 0.2, "hole_barrier_eV": 0.2, "interface_dipole_eV": 0.2}, "definitions": {"electron_barrier_eV": "The substrate's conduction edge less the Fermi level.", "hole_barrier_eV": "The Fermi level less the substrate's valence edge.", "work_of_separation_J_per_m2": "The energy to part the interface into two relaxed slabs, with the film still strained.", "shortest_distance_across_A": "The shortest distance between an atom of the substrate and one of the film.", "interface_dipole_eV": "How far joining raises the film's levels against the substrate's, from where a common vacuum level puts them.", "standard_errors": "Rough allowances for tied endings, a field in a slab, charge in r²SCAN's bands or a semimetal's gap on the k-mesh. They aren't statistical, and leave out the method's own error."}, "search": ["the learned potential PET-MAD, with D3's dispersion, relaxed 32 placings of 3 pairs of endings, and has a work of separation of 2.03 J/m² for this one", "Te ends, before relaxing and in one cell of its face, in Te, Te at 1.0 Å, Te at 2.1 Å", "YPt₂ ends, before relaxing and in one cell of its face, in Y₂Pt₂, Pt₂ at 1.3 Å, Y₂Pt₂ at 2.7 Å"], "other_endings": ["in the same DFT with YPt₂ ending in Pt, Y₂Pt₂ at 1.3 Å, Pt₂ at 2.7 Å (the cut goes through a plane of Pt₂, and leaves it partly filled, with Pt), which ranks 0.18 J/m² behind: electron barrier 0.12 eV, hole barrier 0.29 eV, dipole −0.30 eV and work of separation 1.71 J/m², with a bare work function of 4.11 eV for YPt₂ and Pt–Te nearest across (its joined cell's furthest atom, of Te, moved 1.67 Å; less sure, for charge in r²SCAN's own bands, a rearranged joined cell and the start of a reaction or of mixing)", "in the same DFT with YPt₂ ending in Pt₂, Y₂Pt₂ at 1.3 Å, Pt₂ at 2.7 Å, which ranks 0.22 J/m² behind: electron barrier 0.36 eV, hole barrier 0.05 eV, dipole −0.10 eV and work of separation 1.78 J/m², with a bare work function of 4.55 eV for YPt₂ and Pt–Te nearest across (its joined cell's furthest atom, of Te, moved 1.54 Å; less sure, for a rearranged joined cell)"], "bonding": "shortest distance across 2.63 Å (Pt–Te, the film's atom first); contacts within 1.17 times their covalent radii and 0.7 Å of both atoms' shortest: Pt–Te 11.3 per nm² at 2.63–3.10 Å, Y–Te 17.6 per nm² at 3.00–3.46 Å", "structure": {"cell_A": [[4.467, 5.95, 0.0], [-8.933, 5.95, 0.0], [0.0, 0.0, 50.4]], "symbols": "Te Te Te Te Te Te Te Te Te Te Te Te Te Te Te Te Te Te Te Te Te Te Te Te Te Te Te Te Te Te Te Te Te Te Te Te Te Te Te Te Te Te Te Te Te Te Te Te Te Te Te Te Te Te Pt Pt Y Y Pt Pt Pt Pt Y Y Pt Pt Pt Pt Y Y Pt Pt Pt Pt Y Y Pt Pt Pt Pt Y Y Pt Pt Pt Pt Y Y Pt Pt Pt Pt Y Y Pt Pt Pt Pt Y Y Pt Pt Pt Pt Y Y Pt Pt Pt Pt Y Y Pt Pt", "substrate_atoms": 54, "positions_from_the_learned_potential_A": [[-1.72, 5.84, 7.08], [-3.4, 7.85, 7.99], [-1.65, 9.83, 9.1], [-3.89, 5.94, 11.0], [-1.18, 7.93, 12.01], [-3.87, 9.92, 13.04], [-1.64, 5.95, 14.85], [-3.42, 7.93, 15.88], [-1.64, 9.92, 16.9], [-3.87, 5.95, 18.72], [-1.18, 7.93, 19.75], [-3.87, 9.92, 20.77], [-1.64, 5.95, 22.59], [-3.42, 7.93, 23.61], [-1.45, 9.88, 24.62], [-3.82, 5.5, 26.35], [-1.6, 7.58, 28.65], [-5.15, 9.02, 29.71], [-6.18, 5.84, 7.08], [1.07, 1.9, 7.99], [2.82, 3.88, 9.1], [-8.36, 5.94, 11.0], [-5.65, 7.93, 12.01], [0.59, 3.97, 13.04], [-6.11, 5.95, 14.85], [1.05, 1.98, 15.88], [2.83, 3.97, 16.9], [-8.34, 5.95, 18.72], [-5.65, 7.93, 19.75], [0.59, 3.97, 20.77], [-6.11, 5.95, 22.59], [1.05, 1.98, 23.61], [2.74, 4.01, 24.64], [-8.21, 5.54, 26.99], [-6.06, 7.23, 26.84], [-0.26, 3.6, 28.59], [2.75, 5.84, 7.08], [1.07, 7.85, 7.99], [-1.65, 3.88, 9.1], [0.57, 5.94, 11.0], [-1.18, 1.98, 12.01], [-3.87, 3.97, 13.04], [2.83, 5.95, 14.85], [1.05, 7.93, 15.88], [-1.64, 3.97, 16.9], [0.59, 5.95, 18.72], [-1.18, 1.98, 19.75], [-3.87, 3.97, 20.77], [2.83, 5.95, 22.59], [1.05, 7.93, 23.61], [-1.66, 3.97, 24.7], [0.14, 6.1, 27.12], [2.82, 6.9, 29.25], [-4.77, 4.89, 29.69], [-4.64, 5.03, 43.32], [-0.55, 5.91, 43.32], [-3.06, 7.08, 42.34], [-2.12, 3.86, 42.34], [-0.36, 8.44, 42.2], [-2.59, 9.94, 41.99], [-0.38, 6.29, 40.71], [-4.79, 4.64, 40.7], [-3.15, 2.52, 39.39], [-2.02, 8.41, 39.39], [-4.84, 6.95, 39.45], [-2.59, 5.48, 39.36], [-4.82, 4.72, 38.03], [-0.35, 6.21, 38.03], [-3.16, 6.98, 36.66], [-2.01, 3.95, 36.66], [-0.35, 8.44, 36.66], [-2.58, 9.93, 36.66], [-0.33, 6.15, 35.3], [-4.89, 4.77, 35.32], [-3.17, 2.51, 34.02], [-2.03, 8.51, 33.97], [-4.79, 6.98, 33.89], [-2.63, 5.46, 34.1], [-4.68, 4.57, 32.61], [-0.7, 6.27, 32.48], [-3.32, 7.09, 31.26], [-2.16, 3.76, 31.06], [-0.51, 8.4, 30.96], [-2.56, 10.16, 31.22], [-0.17, 2.05, 43.32], [-5.02, 8.89, 43.32], [1.4, 4.1, 42.34], [-6.58, 6.83, 42.34], [-4.82, 11.42, 42.2], [1.88, 6.96, 41.99], [-4.84, 9.26, 40.71], [-0.32, 1.66, 40.7], [-7.61, 5.5, 39.39], [2.44, 5.44, 39.39], [-0.37, 3.98, 39.45], [1.88, 2.51, 39.36], [-0.35, 1.75, 38.03], [-4.81, 9.18, 38.03], [1.31, 4.0, 36.66], [-6.48, 6.93, 36.66], [-4.82, 11.41, 36.66], [1.88, 6.95, 36.66], [-4.82, 9.12, 35.39], [-0.29, 1.8, 35.28], [-7.36, 5.79, 33.5], [2.66, 5.5, 34.04], [-0.44, 3.98, 33.77], [1.92, 2.68, 33.93], [-0.21, 1.77, 32.37], [-4.62, 9.35, 32.74], [1.31, 4.05, 31.31], [-7.38, 6.74, 29.63], [3.94, 5.42, 31.12], [1.68, 6.93, 31.65]], "relaxed_positions_A": [[-1.72, 5.84, 7.08], [-3.4, 7.85, 7.99], [-1.65, 9.83, 9.1], [-3.89, 5.94, 11.0], [-1.18, 7.93, 12.01], [-3.87, 9.92, 13.04], [-1.64, 5.95, 14.85], [-3.42, 7.93, 15.88], [-1.64, 9.92, 16.9], [-3.87, 5.95, 18.72], [-1.18, 7.93, 19.75], [-3.87, 9.92, 20.77], [-1.64, 5.95, 22.59], [-3.42, 7.93, 23.61], [-1.5, 9.9, 24.58], [-3.87, 5.5, 26.35], [-1.59, 7.57, 28.59], [-5.12, 8.99, 29.83], [-6.18, 5.84, 7.08], [1.07, 1.9, 7.99], [2.82, 3.88, 9.1], [-8.36, 5.94, 11.0], [-5.65, 7.93, 12.01], [0.59, 3.97, 13.04], [-6.11, 5.95, 14.85], [1.05, 1.98, 15.88], [2.83, 3.97, 16.9], [-8.34, 5.95, 18.72], [-5.65, 7.93, 19.75], [0.59, 3.97, 20.77], [-6.11, 5.95, 22.59], [1.05, 1.98, 23.61], [2.76, 4.03, 24.63], [-8.26, 5.62, 26.88], [-6.03, 7.24, 26.84], [-0.24, 3.68, 28.58], [2.75, 5.84, 7.08], [1.07, 7.85, 7.99], [-1.65, 3.88, 9.1], [0.57, 5.94, 11.0], [-1.18, 1.98, 12.01], [-3.87, 3.97, 13.04], [2.83, 5.95, 14.85], [1.05, 7.93, 15.88], [-1.64, 3.97, 16.9], [0.59, 5.95, 18.72], [-1.18, 1.98, 19.75], [-3.87, 3.97, 20.77], [2.83, 5.95, 22.59], [1.05, 7.93, 23.61], [-1.62, 3.97, 24.64], [0.23, 6.15, 27.13], [2.78, 6.96, 29.28], [-4.79, 4.9, 29.77], [-4.65, 5.03, 43.33], [-0.56, 5.91, 43.34], [-3.07, 7.08, 42.35], [-2.13, 3.86, 42.35], [-0.37, 8.44, 42.21], [-2.6, 9.94, 42.0], [-0.39, 6.29, 40.72], [-4.8, 4.64, 40.71], [-3.16, 2.52, 39.4], [-2.03, 8.41, 39.4], [-4.85, 6.95, 39.46], [-2.6, 5.48, 39.37], [-4.83, 4.72, 38.05], [-0.36, 6.21, 38.05], [-3.17, 6.98, 36.67], [-2.02, 3.95, 36.67], [-0.36, 8.44, 36.67], [-2.59, 9.93, 36.67], [-0.35, 6.14, 35.3], [-4.89, 4.77, 35.34], [-3.19, 2.51, 34.05], [-2.06, 8.52, 34.0], [-4.8, 6.98, 33.89], [-2.65, 5.45, 34.08], [-4.71, 4.56, 32.6], [-0.67, 6.29, 32.52], [-3.25, 7.07, 31.28], [-2.12, 3.76, 31.1], [-0.52, 8.37, 30.95], [-2.59, 10.13, 31.21], [-0.18, 2.05, 43.33], [-5.03, 8.89, 43.34], [1.39, 4.1, 42.35], [-6.6, 6.83, 42.35], [-4.84, 11.42, 42.21], [1.87, 6.96, 42.0], [-4.86, 9.26, 40.72], [-0.33, 1.66, 40.71], [-7.63, 5.5, 39.4], [2.43, 5.44, 39.4], [-0.38, 3.98, 39.46], [1.87, 2.51, 39.37], [-0.36, 1.75, 38.05], [-4.83, 9.18, 38.05], [1.3, 4.0, 36.67], [-6.49, 6.93, 36.67], [-4.83, 11.41, 36.67], [1.87, 6.95, 36.67], [-4.79, 9.13, 35.38], [-0.32, 1.81, 35.3], [-7.36, 5.78, 33.48], [2.66, 5.5, 34.05], [-0.45, 3.99, 33.79], [1.91, 2.68, 33.98], [-0.19, 1.78, 32.4], [-4.68, 9.31, 32.7], [1.32, 4.04, 31.34], [-7.48, 6.77, 29.54], [3.96, 5.46, 31.16], [1.7, 6.94, 31.68]], "largest_force_eV_per_A": 0.035}, "notes_on_the_results": {"warnings": ["The Fermi level has reached r²SCAN's own valence band, whose carriers hold it back, so the barriers are less sure. The edges are read just behind the relaxed atoms.", "A negative barrier's size isn't reliable, since the edges were corrected after the charge had settled, and the k-mesh misses the band's extremum. It means that there is little or no barrier, and that the other is about the gap.", "The joined cell has rearranged, moving an atom of Te in Te by 2.1 Å and an atom of Y in YPt₂ by 1.9 Å, and another search could end elsewhere.", "The crystals have begun to react or mix, and the values include that. These atoms have lost at least half of their shortest bonds to their own crystal, and are bonded to the other: 1 Te of Te (from Te to Pt) and 1 Y of YPt₂ (from Pt to Te)."]}, "run_times": ["structure search with the learned potential PET-MAD and D3 (114 atoms): 202 s on 16 vCPUs (AMD EPYC).", "r²SCAN+rVV10 potentials and edges of a bulk crystal in our DFT code (3 atoms): 4 s on 16 vCPUs (AMD EPYC).", "HSE06 band edges of a bulk crystal in our DFT code (3 atoms): 7 s on 16 vCPUs (AMD EPYC).", "r²SCAN+rVV10 relaxation of a slab in our DFT code, 7 runs (54 to 114 atoms): 87 to 489 s each on 16 vCPUs (AMD EPYC, Intel Xeon).", "r²SCAN+rVV10 single point of a slab in our DFT code, 7 runs (54 to 114 atoms): 72 to 639 s each on 16 vCPUs (AMD EPYC, Intel Xeon)."]}